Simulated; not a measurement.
{"subject": "Diffusion of Zn along the Σ11 (113)[1-10] symmetric tilt boundary of Cu (fcc)", "series": ["Solutes and the host's own atoms diffusing along the Σ11 (113)[1-10] symmetric tilt boundary of Cu (fcc), in which the moving element changes", "Diffusion of Zn along grain boundaries of Cu (fcc), in which the boundary changes", "Diffusion of Zn along the Σ11 (113)[1-10] symmetric tilt boundary of metals, in which the host changes"], "method": "Plane-wave PAW r²SCAN, at a cutoff of 450 eV, with no spin–orbit coupling, zero-point energy, tunnelling or entropy. The periodic cell has 176 sites and one defect, 9.8 Å from its images. Its size is fixed, as are the atoms at its second boundary, 12.0 Å away. The perfect crystal's cell has 108 sites, and meshes that are about as dense. A learned potential proposed the defect's forms and the hops between them, some of several atoms at once, within about 4.5 Å of the boundary. An optimiser of ours then relaxed on r²SCAN's forces the forms that might be lowest, and the forms and saddles of the lowest routes, aiming at 0.03 eV/Å, on 4 k-points and with a Gaussian smearing of 0.25 eV. Those runs had no spin. It passed by those of the host's hops that the potential, corrected by the case's DFT results, put about 0.3 eV or more under their route's top. Hops in which atoms pass from site to site in a ring round the cell were left out. Each relaxed hop was traced from end to end, in steps that move no atom by more than about 1 Å, so a short one may have no points but its ends and its top. No frequencies were calculated. Each energy is a single point on 30 k-points, with a search for lower electronic states, extrapolated from a smearing of 0.15 eV. There the program solves a few k-points and interpolates to the rest, and the search's trials take a coarser mesh. The other methods are such single points on r²SCAN's deciding structures, on 30 k-points, scaled to their own volume of Cu: PBEsol (360 eV, lengths × 0.9964) and RPBE (360 eV, lengths × 1.0269). Lengths, charges and moments are r²SCAN's. A route is a chain of hops that carries Zn on without end, at least partly along the named direction, and its migration barrier is its highest point over that defect's lowest form. A guest and its vacancy or extra atom travel together, within about half the cell's width, so routes on which they part are left out. Each activation energy counts from the lowest state in its own cell, so where the boundary binds the mover it can have a higher one than the crystal and still carry more. An activation energy adds the cost of forming that defect from the lowest state of Zn in the same cell, with the host's atoms taken from or given to the perfect crystal.", "known_errors": "In random cases without a gap, a second search, twice as hard and on another potential, changed the easiest direction's value by 0.03 eV on average (2% of the mean value), and by over 0.1 eV in 4 of 32, and the other direction's by 0.02 eV on average (1% of the mean value), and by over 0.1 eV in 3 of 32. In tests, mostly of metals' grain boundaries, a new search in a cell of about twice the area changed the easiest direction's value by 0.15 eV on average (8% of the mean value), and by over 0.1 eV in 7 of 12, and the other direction's by 0.13 eV on average (6% of the mean value), and by over 0.1 eV in 3 of 11. One ordered boundary or interface at 0 K isn't a real one, which is more disordered and has many routes.", "lab_check": "This sort missed its lab check, of activation energies in metals. Differences between guests in one metal were off by 0.41 eV, or 148% of their measured size. Differences between metals' self-diffusion were off by 0.50 eV, or 54% of their measured size. Most guests' measurements are of the triple product, which includes segregation, and were compared with the route's top over the guest in the perfect crystal. The median of three of our higher-energy boundaries stood for a polycrystal. Each was taken in its easiest direction, though a real polycrystal needs the harder ones too.", "clean_boundary": {"method": "r²SCAN", "crystal": "fcc", "sigma": 11, "disorientation_deg": 50.48, "energy_J_m2": 0.348, "excess_volume_A": 0.14, "work_of_separation_J_m2": 3.36, "roomiest_hole_radius_A": 1.92, "roomiest_hole_radius_in_the_bulk_A": 1.79, "repeat_in_coincidence_cells": 1, "found_by": "A search of 2,376 trials on interatomic potentials, ranked by the learned PET-MAD, varied the grains' slide, the boundary's number of atoms and its repeat, at the crystal's composition. r²SCAN relaxed the lowest candidates, and this is the lowest of those that ended soundly, or the simplest that ties with it."}, "in_the_perfect_crystal": [{"defect": "Zn on a site", "searched": {"PET-MAD": {"starts": 5, "forms": 1}, "r²SCAN": {"forms": 1}}, "forms": [{"form": "A", "Zn": {"neighbours_A": {"Cu": [2.54, 2.54, 2.54, 2.54, 2.54, 2.54, 2.54, 2.54, 2.54, 2.55, 2.55, 2.55]}, "next_atom_beyond_those_A": 3.58, "Voronoi_volume_A3": 11.6, "from_the_nearest_Cu_site_A": 0.0, "Bader_charge_e": 0.24}, "over_the_lowest_form_eV": {"r²SCAN": 0.0}}], "lowest_form_over_the_lowest_state_of_Zn_here_eV": {"r²SCAN": 0.0, "PBEsol": 0.0, "RPBE": 0.0}}, {"defect": "Zn in place of Cu, with one Cu vacancy", "searched": {"PET-MAD": {"starts": 20, "forms": 8, "paths": 21}, "r²SCAN": {"forms": 8, "paths": 2, "further_tops_looked_at": 9}}, "forms": [{"form": "A", "Zn": {"neighbours_A": {"Cu": [2.5, 2.51, 2.51, 2.51, 2.53, 2.53, 2.56, 2.56, 2.57, 2.57, 2.6]}, "next_atom_beyond_those_A": 3.5, "Voronoi_volume_A3": 12.6, "from_the_nearest_Cu_site_A": 0.07, "Bader_charge_e": 0.24}, "emptiest_Cu_site_before_it_was_emptied": {"neighbours_A": {"Cu": [2.53, 2.53, 2.53, 2.53, 2.53, 2.53, 2.53, 2.53, 2.53, 2.53, 2.53, 2.53]}, "next_atom_beyond_those_A": 3.58, "Voronoi_volume_A3": 11.4}, "nearest_atom_to_that_site_now_A": 2.46, "Zn_to_that_A": 2.46, "over_the_lowest_form_eV": {"r²SCAN": 0.0}}, {"form": "B", "Zn": {"neighbours_A": {"Cu": [2.54, 2.54, 2.54, 2.54, 2.54, 2.54, 2.55, 2.55, 2.55, 2.55, 2.55, 2.55]}, "next_atom_beyond_those_A": 3.58, "Voronoi_volume_A3": 11.7, "from_the_nearest_Cu_site_A": 0.0, "Bader_charge_e": 0.25}, "emptiest_Cu_site_before_it_was_emptied": {"neighbours_A": {"Cu": [2.53, 2.53, 2.53, 2.53, 2.53, 2.53, 2.53, 2.53, 2.53, 2.53, 2.53, 2.53]}, "next_atom_beyond_those_A": 3.58, "Voronoi_volume_A3": 11.4}, "nearest_atom_to_that_site_now_A": 2.49, "Zn_to_that_A": 7.58, "over_the_lowest_form_eV": {"r²SCAN": 0.06}}, {"form": "C", "Zn": {"neighbours_A": {"Cu": [2.53, 2.54, 2.54, 2.54, 2.54, 2.54, 2.55, 2.55, 2.55, 2.55, 2.55, 2.55]}, "next_atom_beyond_those_A": 3.57, "Voronoi_volume_A3": 11.7, "from_the_nearest_Cu_site_A": 0.01, "Bader_charge_e": 0.24}, "emptiest_Cu_site_before_it_was_emptied": {"neighbours_A": {"Cu": [2.53, 2.53, 2.53, 2.53, 2.53, 2.53, 2.53, 2.53, 2.53, 2.53, 2.53, 2.53]}, "next_atom_beyond_those_A": 3.58, "Voronoi_volume_A3": 11.4}, "nearest_atom_to_that_site_now_A": 2.49, "Zn_to_that_A": 4.37, "over_the_lowest_form_eV": {"r²SCAN": 0.07}}], "lowest_form_over_the_lowest_state_of_Zn_here_eV": {"r²SCAN": 1.09, "PBEsol": 1.18, "RPBE": 0.94}, "main_hops": [{"hop": 1, "between_forms": ["A", "A"], "atoms_that_move_A": [["Zn", 2.39]], "Zn_at_the_top": {"neighbours_A": {"Cu": [2.34, 2.35, 2.35, 2.35, 2.73, 2.73, 2.74, 2.74]}, "next_atom_beyond_those_A": 3.32, "Voronoi_volume_A3": 14.5, "Bader_charge_e": 0.32}, "top_over_its_two_ends_eV": {"r²SCAN": [0.59, 0.59]}, "top_over_the_lowest_form_eV": {"r²SCAN": 0.59}}, {"hop": 2, "between_forms": ["A", "C"], "atoms_that_move_A": [["Cu", 2.46]], "Cu_at_the_top": {"neighbours_A": {"Cu": [2.33, 2.34, 2.34, 2.34, 2.72, 2.72, 2.72, 2.72]}, "next_atom_beyond_those_A": 3.27, "Voronoi_volume_A3": 14.4, "Bader_charge_e": 0.08}, "top_over_its_two_ends_eV": {"r²SCAN": [0.81, 0.74]}, "top_over_the_lowest_form_eV": {"r²SCAN": 0.81}}], "lowest_route_in_any_direction": {"hops_in_a_repeat": 7, "repeat_A": 2.53, "highest_hop": 2, "migration_barrier_eV": {"r²SCAN": 0.81, "PBEsol": 0.82, "RPBE": 0.7}}}, {"defect": "Zn as an interstitial, or on a site beside an interstitial Cu atom", "not_calculated": "The learned potential put this defect's forms, and any routes that it found, over 1 eV above another's."}], "at_the_boundary": [{"defect": "Zn on a site", "searched": {"PET-MAD": {"starts": 21, "forms": 5}, "r²SCAN": {"forms": 5}}, "forms": [{"form": "A", "Zn": {"height_A": 0.0, "neighbours_A": {"Cu": [2.54, 2.55, 2.58, 2.58, 2.58, 2.58, 2.58, 2.58, 2.61, 2.61, 2.61, 2.61]}, "next_atom_beyond_those_A": 3.6, "Voronoi_volume_A3": 12.4, "from_the_nearest_Cu_site_A": 0.02, "Bader_charge_e": 0.25}, "over_the_lowest_form_eV": {"r²SCAN": 0.0}}, {"form": "B", "Zn": {"height_A": 1.18, "neighbours_A": {"Cu": [2.4, 2.51, 2.53, 2.53, 2.53, 2.53, 2.55, 2.55, 2.58, 2.6, 2.61]}, "next_atom_beyond_those_A": 3.47, "Voronoi_volume_A3": 12.1, "from_the_nearest_Cu_site_A": 0.02, "Bader_charge_e": 0.24}, "over_the_lowest_form_eV": {"r²SCAN": 0.03}}, {"form": "C", "Zn": {"height_A": 2.19, "neighbours_A": {"Cu": [2.5, 2.53, 2.53, 2.54, 2.54, 2.56, 2.56, 2.56, 2.57, 2.57, 2.58, 2.58]}, "next_atom_beyond_those_A": 3.54, "Voronoi_volume_A3": 11.7, "from_the_nearest_Cu_site_A": 0.02, "Bader_charge_e": 0.24}, "over_the_lowest_form_eV": {"r²SCAN": 0.06}}], "lowest_form_over_the_lowest_state_of_Zn_here_eV": {"r²SCAN": 0.0, "PBEsol": 0.0, "RPBE": 0.0}}, {"defect": "Zn in place of Cu, with one Cu vacancy", "searched": {"PET-MAD": {"starts": 142, "forms": 115, "paths": 259}, "r²SCAN": {"forms": 17, "paths": 11, "further_tops_looked_at": 27}}, "forms": [{"form": "A", "Zn": {"height_A": 0.9, "neighbours_A": {"Cu": [2.51, 2.54, 2.54, 2.56, 2.56, 2.59, 2.6, 2.61, 2.72, 2.73]}, "next_atom_beyond_those_A": 3.25, "Voronoi_volume_A3": 14.4, "from_the_nearest_Cu_site_A": 0.29, "Bader_charge_e": 0.3}, "emptiest_Cu_site_before_it_was_emptied": {"height_A": 1.19, "neighbours_A": {"Cu": [2.39, 2.49, 2.51, 2.51, 2.51, 2.51, 2.53, 2.53, 2.57, 2.59, 2.59]}, "next_atom_beyond_those_A": 3.48, "Voronoi_volume_A3": 11.8}, "nearest_atom_to_that_site_now_A": 2.1, "Zn_to_that_A": 2.1, "over_the_lowest_form_eV": {"r²SCAN": 0.0}}, {"form": "B", "Zn": {"height_A": 1.17, "neighbours_A": {"Cu": [2.38, 2.48, 2.48, 2.5, 2.57, 2.57, 2.57, 2.57, 2.64, 2.66]}, "next_atom_beyond_those_A": 3.26, "Voronoi_volume_A3": 13.2, "from_the_nearest_Cu_site_A": 0.14, "Bader_charge_e": 0.25}, "emptiest_Cu_site_before_it_was_emptied": {"height_A": 1.19, "neighbours_A": {"Cu": [2.39, 2.49, 2.51, 2.51, 2.51, 2.51, 2.53, 2.53, 2.57, 2.59, 2.59]}, "next_atom_beyond_those_A": 3.48, "Voronoi_volume_A3": 11.8}, "nearest_atom_to_that_site_now_A": 2.21, "Zn_to_that_A": 2.39, "over_the_lowest_form_eV": {"r²SCAN": 0.03}}, {"form": "C", "Zn": {"height_A": 0.02, "neighbours_A": {"Cu": [2.53, 2.55, 2.55, 2.55, 2.56, 2.56, 2.58, 2.58, 2.6, 2.6, 2.6]}, "next_atom_beyond_those_A": 3.59, "Voronoi_volume_A3": 12.9, "from_the_nearest_Cu_site_A": 0.04, "Bader_charge_e": 0.23}, "emptiest_Cu_site_before_it_was_emptied": {"height_A": 1.19, "neighbours_A": {"Cu": [2.39, 2.49, 2.51, 2.51, 2.51, 2.51, 2.53, 2.53, 2.57, 2.59, 2.59]}, "next_atom_beyond_those_A": 3.48, "Voronoi_volume_A3": 11.8}, "nearest_atom_to_that_site_now_A": 2.22, "Zn_to_that_A": 2.57, "over_the_lowest_form_eV": {"r²SCAN": 0.04}}, {"form": "D", "Zn": {"height_A": 2.16, "neighbours_A": {"Cu": [2.49, 2.5, 2.52, 2.53, 2.54, 2.55, 2.56, 2.57, 2.58, 2.59, 2.63]}, "next_atom_beyond_those_A": 3.51, "Voronoi_volume_A3": 12.7, "from_the_nearest_Cu_site_A": 0.08, "Bader_charge_e": 0.23}, "emptiest_Cu_site_before_it_was_emptied": {"height_A": 1.19, "neighbours_A": {"Cu": [2.39, 2.49, 2.51, 2.51, 2.51, 2.51, 2.53, 2.53, 2.57, 2.59, 2.59]}, "next_atom_beyond_those_A": 3.48, "Voronoi_volume_A3": 11.8}, "nearest_atom_to_that_site_now_A": 2.21, "Zn_to_that_A": 2.43, "over_the_lowest_form_eV": {"r²SCAN": 0.08}}, {"form": "E", "Zn": {"height_A": 1.17, "neighbours_A": {"Cu": [2.39, 2.51, 2.51, 2.52, 2.53, 2.53, 2.55, 2.56, 2.58, 2.6, 2.61]}, "next_atom_beyond_those_A": 3.46, "Voronoi_volume_A3": 12.0, "from_the_nearest_Cu_site_A": 0.03, "Bader_charge_e": 0.21}, "emptiest_Cu_site_before_it_was_emptied": {"height_A": 1.19, "neighbours_A": {"Cu": [2.39, 2.49, 2.51, 2.51, 2.51, 2.51, 2.53, 2.53, 2.57, 2.59, 2.59]}, "next_atom_beyond_those_A": 3.48, "Voronoi_volume_A3": 11.8}, "nearest_atom_to_that_site_now_A": 2.19, "Zn_to_that_A": 3.45, "over_the_lowest_form_eV": {"r²SCAN": 0.12}}, {"form": "F", "Zn": {"height_A": 1.18, "neighbours_A": {"Cu": [2.4, 2.51, 2.52, 2.53, 2.53, 2.53, 2.55, 2.55, 2.57, 2.59, 2.62]}, "next_atom_beyond_those_A": 3.46, "Voronoi_volume_A3": 12.0, "from_the_nearest_Cu_site_A": 0.02, "Bader_charge_e": 0.24}, "emptiest_Cu_site_before_it_was_emptied": {"height_A": 1.19, "neighbours_A": {"Cu": [2.39, 2.49, 2.51, 2.51, 2.51, 2.51, 2.53, 2.53, 2.57, 2.59, 2.59]}, "next_atom_beyond_those_A": 3.48, "Voronoi_volume_A3": 11.8}, "nearest_atom_to_that_site_now_A": 2.2, "Zn_to_that_A": 5.0, "over_the_lowest_form_eV": {"r²SCAN": 0.13}}, {"form": "G", "Zn": {"height_A": 1.22, "neighbours_A": {"Cu": [2.41, 2.48, 2.48, 2.5, 2.53, 2.54, 2.55, 2.58, 2.63, 2.7]}, "next_atom_beyond_those_A": 3.43, "Voronoi_volume_A3": 13.2, "from_the_nearest_Cu_site_A": 0.09, "Bader_charge_e": 0.23}, "emptiest_Cu_site_before_it_was_emptied": {"height_A": 2.2, "neighbours_A": {"Cu": [2.49, 2.51, 2.51, 2.53, 2.53, 2.54, 2.54, 2.54, 2.54, 2.55, 2.57, 2.57]}, "next_atom_beyond_those_A": 3.55, "Voronoi_volume_A3": 11.5}, "nearest_atom_to_that_site_now_A": 2.41, "Zn_to_that_A": 2.42, "over_the_lowest_form_eV": {"r²SCAN": 0.24}}, {"form": "H", "Zn": {"height_A": 1.17, "neighbours_A": {"Cu": [2.4, 2.51, 2.53, 2.53, 2.53, 2.53, 2.55, 2.55, 2.59, 2.61, 2.62]}, "next_atom_beyond_those_A": 3.47, "Voronoi_volume_A3": 12.1, "from_the_nearest_Cu_site_A": 0.02, "Bader_charge_e": 0.24}, "emptiest_Cu_site_before_it_was_emptied": {"height_A": 2.2, "neighbours_A": {"Cu": [2.49, 2.51, 2.51, 2.53, 2.53, 2.54, 2.54, 2.54, 2.54, 2.55, 2.57, 2.57]}, "next_atom_beyond_those_A": 3.55, "Voronoi_volume_A3": 11.5}, "nearest_atom_to_that_site_now_A": 2.4, "Zn_to_that_A": 6.49, "over_the_lowest_form_eV": {"r²SCAN": 0.31}}], "lowest_form_over_the_lowest_state_of_Zn_here_eV": {"r²SCAN": 0.91, "PBEsol": 0.99, "RPBE": 0.77}, "main_hops": [{"hop": 1, "between_forms": ["B", "B"], "atoms_that_move_A": [["Zn", 2.26]], "Zn_at_the_top": {"height_A": 1.01, "neighbours_A": {"Cu": [2.37, 2.39, 2.4, 2.48, 2.48, 2.73, 2.73, 2.78, 2.79]}, "next_atom_beyond_those_A": 3.35, "Voronoi_volume_A3": 14.4, "Bader_charge_e": 0.28}, "top_over_its_two_ends_eV": {"r²SCAN": [0.17, 0.17]}, "top_over_the_lowest_form_eV": {"r²SCAN": 0.2}}, {"hop": 2, "between_forms": ["A", "E"], "atoms_that_move_A": [["Cu", 2.44]], "Cu_at_the_top": {"height_A": 1.03, "neighbours_A": {"Cu": [2.36, 2.38, 2.4, 2.53, 2.67, 2.68, 2.81, 2.84], "Zn": [2.42]}, "next_atom_beyond_those_A": 3.2, "Voronoi_volume_A3": 14.1, "Bader_charge_e": 0.02}, "top_over_its_two_ends_eV": {"r²SCAN": [0.37, 0.25]}, "top_over_the_lowest_form_eV": {"r²SCAN": 0.37}}, {"hop": 3, "between_forms": ["E", "B"], "atoms_that_move_A": [["Cu", 2.01]], "Cu_at_the_top": {"height_A": 0.06, "neighbours_A": {"Cu": [2.37, 2.47, 2.5, 2.67, 2.73, 2.8, 2.99], "Zn": [2.73]}, "next_atom_beyond_those_A": 3.05, "Voronoi_volume_A3": 15.3, "Bader_charge_e": 0.13}, "top_over_its_two_ends_eV": {"r²SCAN": [0.25, 0.34]}, "top_over_the_lowest_form_eV": {"r²SCAN": 0.37}}, {"hop": 4, "between_forms": ["G", "D"], "atoms_that_move_A": [["Zn", 2.34]], "Zn_at_the_top": {"height_A": 1.61, "neighbours_A": {"Cu": [2.36, 2.36, 2.37, 2.37, 2.67, 2.81, 2.83, 2.85]}, "next_atom_beyond_those_A": 3.23, "Voronoi_volume_A3": 14.7, "Bader_charge_e": 0.3}, "top_over_its_two_ends_eV": {"r²SCAN": [0.39, 0.56]}, "top_over_the_lowest_form_eV": {"r²SCAN": 0.64}}, {"hop": 5, "between_forms": ["one that isn't listed", "one that isn't listed"], "atoms_that_move_A": [["Cu", 2.42]], "Cu_at_the_top": {"height_A": 1.62, "neighbours_A": {"Cu": [2.35, 2.35, 2.35, 2.36]}, "next_atom_beyond_those_A": 2.65, "Voronoi_volume_A3": 14.5, "Bader_charge_e": 0.07}, "top_over_the_lowest_form_eV": {"r²SCAN": 0.8}}, {"hop": 6, "between_forms": ["one that isn't listed", "one that isn't listed"], "atoms_that_move_A": [["Cu", 2.42]], "Cu_at_the_top": {"height_A": 1.62, "neighbours_A": {"Cu": [2.35, 2.36, 2.36, 2.36, 2.64, 2.79, 2.82, 2.82]}, "next_atom_beyond_those_A": 3.18, "Voronoi_volume_A3": 14.5, "Bader_charge_e": 0.07}, "top_over_the_lowest_form_eV": {"r²SCAN": 0.83}}, {"hop": 7, "between_forms": ["B", "G"], "atoms_that_move_A": [["Cu", 2.48]], "Cu_at_the_top": {"height_A": 1.62, "neighbours_A": {"Cu": [2.34, 2.36, 2.37, 2.66, 2.78, 2.8, 2.82], "Zn": [2.38]}, "next_atom_beyond_those_A": 3.2, "Voronoi_volume_A3": 14.5, "Bader_charge_e": 0.05}, "top_over_its_two_ends_eV": {"r²SCAN": [0.81, 0.6]}, "top_over_the_lowest_form_eV": {"r²SCAN": 0.84}}, {"hop": 8, "between_forms": ["H", "F"], "atoms_that_move_A": [["Cu", 2.41]], "Cu_at_the_top": {"height_A": 1.62, "neighbours_A": {"Cu": [2.35, 2.36, 2.36, 2.36, 2.64, 2.79, 2.82, 2.83]}, "next_atom_beyond_those_A": 3.19, "Voronoi_volume_A3": 14.5, "Bader_charge_e": 0.07}, "top_over_its_two_ends_eV": {"r²SCAN": [0.55, 0.73]}, "top_over_the_lowest_form_eV": {"r²SCAN": 0.86}}], "lowest_route_along_[1-10]": {"hops_in_a_repeat": 5, "repeat_A": {"[1-10]": 2.53, "[33-2]": 0.0}, "highest_hop": 3, "migration_barrier_eV": {"r²SCAN": 0.37, "PBEsol": 0.38, "RPBE": 0.32}}, "lowest_route_along_[33-2]": {"hops_in_a_repeat": 14, "repeat_A": {"[1-10]": 1.27, "[33-2]": 4.19}, "highest_hop": 8, "migration_barrier_eV": {"r²SCAN": 0.86, "PBEsol": 0.87, "RPBE": 0.75}}}, {"defect": "Zn as an interstitial, or on a site beside an interstitial Cu atom", "searched": {"PET-MAD": {"starts": 127, "forms": 22, "paths": 279}, "r²SCAN": {"forms": 19, "paths": 8, "further_tops_looked_at": 4}}, "forms": [{"form": "A", "Zn": {"height_A": 0.0, "neighbours_A": {"Cu": [2.58, 2.58, 2.6, 2.61, 2.65, 2.65, 2.65, 2.65, 2.65, 2.65, 2.66, 2.66, 2.73]}, "next_atom_beyond_those_A": 3.56, "Voronoi_volume_A3": 12.9, "from_the_nearest_Cu_site_A": 0.05, "Bader_charge_e": 0.31}, "Cu_atom_farthest_off_a_site": {"height_A": 0.0, "neighbours_A": {"Cu": [2.23, 2.23, 2.23, 2.23, 2.23, 2.24, 2.44, 2.44], "Zn": [2.73]}, "next_atom_beyond_those_A": 3.53, "Voronoi_volume_A3": 9.7, "from_the_nearest_Cu_site_A": 1.88}, "Zn_to_that_A": 2.73, "host_atoms_well_off_their_sites": 1, "over_the_lowest_form_eV": {"r²SCAN": 0.0}}, {"form": "B", "Zn": {"height_A": 0.0, "neighbours_A": {"Cu": [2.51, 2.51, 2.51, 2.51, 2.51, 2.57, 2.58, 2.58, 2.66, 2.67, 2.67, 2.67]}, "next_atom_beyond_those_A": 3.52, "Voronoi_volume_A3": 12.3, "from_the_nearest_Cu_site_A": 0.03, "Bader_charge_e": 0.26}, "Cu_atom_farthest_off_a_site": {"height_A": 0.0, "neighbours_A": {"Cu": [2.22, 2.22, 2.23, 2.23, 2.23, 2.24, 2.44, 2.45, 2.7]}, "next_atom_beyond_those_A": 3.53, "Voronoi_volume_A3": 9.6, "from_the_nearest_Cu_site_A": 1.88}, "Zn_to_that_A": 3.8, "host_atoms_well_off_their_sites": 1, "over_the_lowest_form_eV": {"r²SCAN": 0.01}}, {"form": "C", "Zn": {"height_A": 1.21, "neighbours_A": {"Cu": [2.45, 2.5, 2.51, 2.52, 2.52, 2.52, 2.53, 2.55, 2.57, 2.59, 2.6]}, "next_atom_beyond_those_A": 3.51, "Voronoi_volume_A3": 12.0, "from_the_nearest_Cu_site_A": 0.08, "Bader_charge_e": 0.25}, "Cu_atom_farthest_off_a_site": {"height_A": 0.01, "neighbours_A": {"Cu": [2.22, 2.23, 2.23, 2.23, 2.23, 2.24, 2.44, 2.45, 2.71]}, "next_atom_beyond_those_A": 3.52, "Voronoi_volume_A3": 9.6, "from_the_nearest_Cu_site_A": 1.89}, "Zn_to_that_A": 3.63, "host_atoms_well_off_their_sites": 1, "over_the_lowest_form_eV": {"r²SCAN": 0.03}}, {"form": "D", "Zn": {"height_A": 1.18, "neighbours_A": {"Cu": [2.41, 2.5, 2.5, 2.51, 2.51, 2.52, 2.56, 2.56, 2.6, 2.6, 2.61]}, "next_atom_beyond_those_A": 3.46, "Voronoi_volume_A3": 12.0, "from_the_nearest_Cu_site_A": 0.04, "Bader_charge_e": 0.24}, "Cu_atom_farthest_off_a_site": {"height_A": 0.0, "neighbours_A": {"Cu": [2.22, 2.22, 2.23, 2.23, 2.23, 2.24, 2.44, 2.45, 2.68]}, "next_atom_beyond_those_A": 3.53, "Voronoi_volume_A3": 9.6, "from_the_nearest_Cu_site_A": 1.89}, "Zn_to_that_A": 5.14, "host_atoms_well_off_their_sites": 1, "over_the_lowest_form_eV": {"r²SCAN": 0.04}}, {"form": "E", "Zn": {"height_A": 0.0, "neighbours_A": {"Cu": [2.25, 2.4, 2.4, 2.45, 2.54, 2.54, 2.59, 2.59, 2.7, 2.7, 2.81]}, "next_atom_beyond_those_A": 3.03, "Voronoi_volume_A3": 11.9, "from_the_nearest_Cu_site_A": 0.34, "Bader_charge_e": 0.25}, "Cu_atom_farthest_off_a_site": {"height_A": 0.0, "neighbours_A": {"Cu": [2.22, 2.22, 2.23, 2.23, 2.24, 2.45, 2.45, 2.69], "Zn": [2.25]}, "next_atom_beyond_those_A": 3.54, "Voronoi_volume_A3": 9.7, "from_the_nearest_Cu_site_A": 1.91}, "Zn_to_that_A": 2.25, "host_atoms_well_off_their_sites": 1, "over_the_lowest_form_eV": {"r²SCAN": 0.05}}, {"form": "F", "Zn": {"height_A": 1.31, "neighbours_A": {"Cu": [2.25, 2.39, 2.4, 2.4, 2.5, 2.51, 2.55, 2.65, 2.66, 2.69]}, "next_atom_beyond_those_A": 2.97, "Voronoi_volume_A3": 11.8, "from_the_nearest_Cu_site_A": 0.27, "Bader_charge_e": 0.25}, "Cu_atom_farthest_off_a_site": {"height_A": 0.02, "neighbours_A": {"Cu": [2.22, 2.23, 2.23, 2.23, 2.24, 2.43, 2.46, 2.73], "Zn": [2.25]}, "next_atom_beyond_those_A": 3.51, "Voronoi_volume_A3": 9.7, "from_the_nearest_Cu_site_A": 1.86}, "Zn_to_that_A": 2.25, "host_atoms_well_off_their_sites": 1, "over_the_lowest_form_eV": {"r²SCAN": 0.07}}, {"form": "G", "Zn": {"height_A": 0.0, "neighbours_A": {"Cu": [2.24, 2.24, 2.24, 2.24, 2.24, 2.25, 2.45, 2.45, 2.73]}, "next_atom_beyond_those_A": 3.54, "Voronoi_volume_A3": 9.8, "from_the_nearest_Cu_site_A": 1.88, "Bader_charge_e": 0.07}, "over_the_lowest_form_eV": {"r²SCAN": 0.13}}], "lowest_form_over_the_lowest_state_of_Zn_here_eV": {"r²SCAN": 2.02, "PBEsol": 2.1, "RPBE": 1.77}, "main_hops": [{"hop": 1, "between_forms": ["A", "E"], "atoms_that_move_A": [["Cu", 2.16], ["Cu", 1.88], ["Cu", 1.84]], "Cu_at_the_top": {"height_A": 0.8, "neighbours_A": {"Cu": [2.19, 2.2, 2.22, 2.32, 2.43, 2.45, 2.5, 2.55, 2.72]}, "next_atom_beyond_those_A": 3.15, "Voronoi_volume_A3": 10.9, "Bader_charge_e": -0.09}, "top_over_its_two_ends_eV": {"r²SCAN": [0.56, 0.51]}, "top_over_the_lowest_form_eV": {"r²SCAN": 0.56}}, {"hop": 2, "between_forms": ["one that isn't listed", "A"], "atoms_that_move_A": [["Cu", 2.09], ["Cu", 1.9], ["Cu", 1.89]], "Cu_at_the_top": {"height_A": 1.08, "neighbours_A": {"Cu": [2.2, 2.2, 2.24, 2.35, 2.43, 2.45, 2.58, 2.71, 2.73]}, "next_atom_beyond_those_A": 3.03, "Voronoi_volume_A3": 11.2, "Bader_charge_e": -0.06}, "top_over_the_lowest_form_eV": {"r²SCAN": 0.61}}, {"hop": 3, "between_forms": ["one that isn't listed", "E"], "atoms_that_move_A": [["Cu", 2.08], ["Cu", 1.89], ["Cu", 1.88]], "Cu_at_the_top": {"height_A": 1.08, "neighbours_A": {"Cu": [2.19, 2.2, 2.24, 2.35, 2.43, 2.44, 2.58, 2.7, 2.72]}, "next_atom_beyond_those_A": 3.03, "Voronoi_volume_A3": 11.2, "Bader_charge_e": -0.06}, "top_over_the_lowest_form_eV": {"r²SCAN": 0.62}}, {"hop": 4, "between_forms": ["B", "G"], "atoms_that_move_A": [["Cu", 2.21], ["Cu", 1.93], ["Zn", 1.9]], "Zn_at_the_top": {"height_A": 0.22, "neighbours_A": {"Cu": [2.22, 2.26, 2.31, 2.35, 2.35, 2.56, 2.57, 2.68, 2.7, 2.89]}, "next_atom_beyond_those_A": 3.2, "Voronoi_volume_A3": 11.5, "Bader_charge_e": 0.21}, "top_over_its_two_ends_eV": {"r²SCAN": [0.61, 0.49]}, "top_over_the_lowest_form_eV": {"r²SCAN": 0.63}}, {"hop": 5, "between_forms": ["one that isn't listed", "G"], "atoms_that_move_A": [["Cu", 2.18], ["Zn", 1.9], ["Cu", 1.85]], "Zn_at_the_top": {"height_A": 0.81, "neighbours_A": {"Cu": [2.21, 2.25, 2.29, 2.31, 2.37, 2.56, 2.66, 2.69, 2.69, 2.72]}, "next_atom_beyond_those_A": 3.28, "Voronoi_volume_A3": 11.3, "Bader_charge_e": 0.19}, "top_over_the_lowest_form_eV": {"r²SCAN": 0.64}}, {"hop": 6, "between_forms": ["F", "E"], "atoms_that_move_A": [["Zn", 2.17], ["Cu", 1.93], ["Cu", 1.87]], "Zn_at_the_top": {"height_A": 0.78, "neighbours_A": {"Cu": [2.21, 2.23, 2.24, 2.34, 2.44, 2.45, 2.52, 2.58, 2.73]}, "next_atom_beyond_those_A": 3.17, "Voronoi_volume_A3": 11.1, "Bader_charge_e": 0.16}, "top_over_its_two_ends_eV": {"r²SCAN": [0.57, 0.59]}, "top_over_the_lowest_form_eV": {"r²SCAN": 0.64}}], "lowest_route_along_[1-10]": {"hops_in_a_repeat": 10, "repeat_A": {"[1-10]": 2.53, "[33-2]": 0.0}, "highest_hop": 4, "migration_barrier_eV": {"r²SCAN": 0.63, "PBEsol": 0.64, "RPBE": 0.56}}, "lowest_route_along_[33-2]": {"hops_in_a_repeat": 6, "repeat_A": {"[1-10]": 1.26, "[33-2]": 4.19}, "highest_hop": 6, "migration_barrier_eV": {"r²SCAN": 0.64, "PBEsol": 0.65, "RPBE": 0.57}}}], "result": {"in the perfect crystal": {"carried_in_r²SCAN_by": "Zn in place of Cu, with one Cu vacancy", "activation_energy_eV": {"r²SCAN": 1.91, "PBEsol": 2.01, "RPBE": 1.64}}, "along [1-10]": {"carried_in_r²SCAN_by": "Zn in place of Cu, with one Cu vacancy", "activation_energy_eV": {"r²SCAN": 1.28, "PBEsol": 1.37, "RPBE": 1.09}}, "along [33-2]": {"carried_in_r²SCAN_by": "Zn in place of Cu, with one Cu vacancy", "activation_energy_eV": {"r²SCAN": 1.78, "PBEsol": 1.87, "RPBE": 1.52}}, "segregation_energy_eV_negative_if_bound": {"r²SCAN": -0.08, "PBEsol": -0.08, "RPBE": -0.07}, "easiest_top_over_the_lowest_state_in_the_perfect_crystal_eV": {"r²SCAN": 1.21, "PBEsol": 1.29, "RPBE": 1.03}, "easiest_direction_less_the_perfect_crystal_eV": {"r²SCAN": -0.62, "PBEsol": -0.64, "RPBE": -0.55}, "agreement": "The methods agree on the sign. In r²SCAN, PBEsol and RPBE the activation energy is lower along the boundary. They span 0.09 eV, or 14% of the largest.", "with_the_segregation_energy_counted": {"about": "That difference plus the segregation energy is the change in the activation energy of the flux of Zn, while it's dilute and in equilibrium with the perfect crystal. A strongly bound one soon fills its sites, and then gains less.", "easiest_direction_less_the_perfect_crystal_eV": {"r²SCAN": -0.7, "PBEsol": -0.72, "RPBE": -0.62}, "agreement": "The methods agree on the sign. In r²SCAN, PBEsol and RPBE that flux has a lower activation energy along the boundary. They span 0.10 eV, or 14% of the largest."}, "log10_rates": {"about": "The common logarithm of (kT/h) exp(−E/kT), per second, with that activation energy as E. The prefactor is assumed, and entropies and correlation are left out, so it may be off by a few powers of ten.", "at_100_C": {"easiest direction": {"r²SCAN": -4.4, "PBEsol": -5.6, "RPBE": -1.8, "spread": 3.8}, "perfect crystal": {"r²SCAN": -12.9, "PBEsol": -14.3, "RPBE": -9.3, "spread": 5.0}}, "at_400_C": {"easiest direction": {"r²SCAN": 3.6, "PBEsol": 2.9, "RPBE": 5.0, "spread": 2.1}, "perfect crystal": {"r²SCAN": -1.2, "PBEsol": -1.9, "RPBE": 0.9, "spread": 2.8}}}}, "structures": {"of": "Zn in place of Cu, with one Cu vacancy, at the boundary, relaxed in r²SCAN", "cell_A": [[5.0567, -8.3857, 0.0], [5.0567, 8.3857, 0.0], [0.0, 0.0, 24.0057]], "boundary_at_z_A": 12.0, "symbols": "Cu Cu Cu Cu Cu Cu Cu Cu Cu Cu Cu Cu Cu Cu Cu Cu Cu Cu Cu Cu Cu Cu Cu Cu Cu Cu Cu Cu Cu Cu Cu Cu Cu Cu Cu Cu Cu Cu Cu Cu Cu Cu Cu Cu Cu Cu Cu Cu Cu Cu Cu Cu Cu Cu Cu Cu Cu Cu Cu Cu Cu Cu Cu Cu Cu Cu Cu Cu Cu Cu Cu Cu Cu Cu Cu Cu Cu Cu Cu Cu Cu Cu Cu Cu Cu Cu Cu Cu Cu Cu Cu Cu Cu Cu Cu Cu Cu Cu Cu Cu Cu Cu Cu Cu Cu Cu Cu Cu Cu Cu Cu Cu Cu Cu Cu Cu Cu Cu Cu Cu Cu Cu Cu Cu Cu Cu Cu Cu Cu Cu Cu Cu Cu Cu Cu Cu Cu Cu Cu Cu Cu Cu Cu Cu Cu Cu Cu Cu Cu Cu Cu Cu Cu Cu Cu Cu Cu Cu Cu Cu Cu Cu Cu Cu Cu Cu Cu Cu Cu Cu Cu Cu Cu Cu Zn", "lowest_form_A": [[3.16, 2.12, 0.0], [1.9, 0.2, 1.2], [1.9, 0.2, 22.81], [5.69, 2.12, 0.0], [4.42, 0.2, 1.2], [4.42, 0.2, 22.81], [6.95, 6.31, 0.0], [5.69, 4.39, 1.2], [5.69, 4.39, 22.81], [6.95, -2.08, 0.0], [5.69, -4.0, 1.2], [5.69, -4.0, 22.81], [8.22, 2.12, 0.0], [6.95, 0.2, 1.2], [6.95, 0.2, 22.81], [9.48, 6.31, 0.0], [8.22, 4.39, 1.2], [8.22, 4.39, 22.81], [9.48, -2.08, 0.0], [8.22, -4.0, 1.2], [8.22, -4.0, 22.81], [10.75, 2.12, 0.0], [9.48, 0.2, 1.2], [9.48, 0.2, 22.81], [1.9, 2.47, 2.21], [0.64, 0.57, 3.33], [3.16, 2.85, 4.38], [1.9, 0.95, 5.48], [1.91, 3.24, 6.55], [0.65, 1.34, 7.65], [3.17, 3.62, 8.71], [1.92, 1.73, 9.84], [0.63, 2.02, 12.02], [1.92, 1.76, 14.17], [3.16, 3.62, 15.3], [0.65, 1.34, 16.36], [1.91, 3.24, 17.46], [1.9, 0.95, 18.52], [3.16, 2.85, 19.62], [0.64, 0.57, 20.67], [1.9, 2.47, 21.8], [4.43, 2.47, 2.21], [3.16, 0.57, 3.33], [5.69, 2.85, 4.38], [4.43, 0.95, 5.48], [4.43, 3.23, 6.54], [3.17, 1.34, 7.65], [5.7, 3.61, 8.68], [4.45, 1.71, 9.8], [4.46, 3.97, 10.82], [3.21, 2.02, 12.02], [4.4, 3.98, 13.2], [4.44, 1.71, 14.21], [5.7, 3.61, 15.32], [3.17, 1.34, 16.36], [4.43, 3.23, 17.47], [4.43, 0.95, 18.53], [5.69, 2.85, 19.62], [3.16, 0.57, 20.67], [4.42, 2.47, 21.8], [5.69, 6.66, 2.21], [4.43, 4.76, 3.33], [6.96, 7.04, 4.38], [5.7, 5.14, 5.48], [5.7, 7.43, 6.54], [4.43, 5.52, 7.64], [6.97, 7.81, 8.68], [5.71, 5.9, 9.8], [5.71, 8.16, 10.81], [4.44, 6.25, 12.01], [5.71, 8.17, 13.2], [5.7, 5.89, 14.2], [6.97, 7.8, 15.32], [4.43, 5.52, 16.36], [5.7, 7.42, 17.47], [5.69, 5.14, 18.52], [6.96, 7.04, 19.63], [4.43, 4.76, 20.68], [5.69, 6.66, 21.8], [5.69, -1.72, 2.21], [4.43, -3.62, 3.33], [6.96, -1.34, 4.38], [5.7, -3.24, 5.48], [5.7, -0.96, 6.53], [4.45, -2.86, 7.64], [6.97, -0.59, 8.69], [5.72, -2.49, 9.83], [5.7, -0.2, 10.81], [4.45, -2.13, 12.01], [5.7, -0.2, 13.21], [5.72, -2.5, 14.2], [6.97, -0.59, 15.33], [4.44, -2.87, 16.37], [5.7, -0.96, 17.48], [5.7, -3.25, 18.53], [6.96, -1.35, 19.63], [4.43, -3.63, 20.68], [5.69, -1.72, 21.8], [6.96, 2.47, 2.21], [5.69, 0.57, 3.33], [8.22, 2.85, 4.38], [6.96, 0.95, 5.48], [6.96, 3.23, 6.53], [5.7, 1.33, 7.63], [8.24, 3.61, 8.68], [6.97, 1.71, 9.8], [6.97, 3.98, 10.81], [5.72, 2.07, 12.01], [6.97, 3.98, 13.2], [6.97, 1.7, 14.21], [8.24, 3.61, 15.32], [5.7, 1.32, 16.37], [6.96, 3.23, 17.46], [6.96, 0.94, 18.53], [8.22, 2.85, 19.62], [5.69, 0.57, 20.68], [6.95, 2.47, 21.8], [8.22, 6.66, 2.21], [6.96, 4.76, 3.33], [9.49, 7.04, 4.38], [8.23, 5.14, 5.48], [8.23, 7.43, 6.54], [6.97, 5.52, 7.63], [9.5, 7.8, 8.68], [8.24, 5.9, 9.8], [8.24, 8.16, 10.81], [6.98, 6.25, 12.0], [8.23, 8.18, 13.2], [8.24, 5.89, 14.2], [9.5, 7.8, 15.33], [6.97, 5.52, 16.36], [8.23, 7.42, 17.47], [8.23, 5.14, 18.52], [9.48, 7.04, 19.63], [6.96, 4.76, 20.67], [8.22, 6.66, 21.8], [8.22, -1.72, 2.21], [6.96, -3.62, 3.33], [9.49, -1.34, 4.38], [8.23, -3.24, 5.48], [8.23, -0.96, 6.53], [6.97, -2.86, 7.64], [9.5, -0.59, 8.68], [8.23, -2.5, 9.83], [8.25, -0.2, 10.81], [6.98, -2.05, 12.03], [8.24, -0.2, 13.21], [8.22, -2.5, 14.19], [9.5, -0.59, 15.33], [6.97, -2.87, 16.37], [8.23, -0.97, 17.48], [8.22, -3.25, 18.53], [9.49, -1.34, 19.63], [6.96, -3.62, 20.68], [8.22, -1.72, 21.8], [9.48, 2.47, 2.21], [8.22, 0.57, 3.33], [10.75, 2.85, 4.38], [9.49, 0.95, 5.48], [9.5, 3.23, 6.54], [8.23, 1.33, 7.63], [10.77, 3.62, 8.71], [9.5, 1.71, 9.8], [9.49, 3.97, 10.82], [8.24, 2.07, 12.01], [9.55, 3.98, 13.19], [9.51, 1.71, 14.21], [10.78, 3.62, 15.3], [8.23, 1.32, 16.37], [9.49, 3.23, 17.46], [9.49, 0.95, 18.52], [10.75, 2.85, 19.62], [8.22, 0.57, 20.68], [9.48, 2.47, 21.8], [1.92, 4.01, 11.1]], "top_of_the_easiest_route_A": [[3.16, 2.12, 0.0], [1.9, 0.2, 1.2], [1.9, 0.2, 22.81], [5.69, 2.12, 0.0], [4.42, 0.2, 1.2], [4.42, 0.2, 22.81], [6.95, 6.31, 0.0], [5.69, 4.39, 1.2], [5.69, 4.39, 22.81], [6.95, -2.08, 0.0], [5.69, -4.0, 1.2], [5.69, -4.0, 22.81], [8.22, 2.12, 0.0], [6.95, 0.2, 1.2], [6.95, 0.2, 22.81], [9.48, 6.31, 0.0], [8.22, 4.39, 1.2], [8.22, 4.39, 22.81], [9.48, -2.08, 0.0], [8.22, -4.0, 1.2], [8.22, -4.0, 22.81], [10.75, 2.12, 0.0], [9.48, 0.2, 1.2], [9.48, 0.2, 22.81], [1.9, 2.47, 2.21], [0.64, 0.57, 3.33], [3.17, 2.85, 4.38], [1.91, 0.95, 5.48], [1.91, 3.23, 6.54], [0.65, 1.32, 7.63], [3.2, 3.62, 8.69], [1.93, 1.7, 9.79], [0.66, 2.07, 12.01], [2.0, 3.96, 13.21], [1.93, 1.7, 14.22], [3.21, 3.62, 15.31], [0.65, 1.32, 16.37], [1.92, 3.22, 17.47], [1.91, 0.94, 18.52], [3.17, 2.85, 19.62], [0.64, 0.57, 20.68], [1.9, 2.47, 21.8], [4.43, 2.47, 2.21], [3.17, 0.57, 3.33], [5.7, 2.85, 4.38], [4.43, 0.95, 5.49], [4.44, 3.24, 6.54], [3.18, 1.33, 7.65], [5.69, 3.62, 8.71], [4.45, 1.78, 9.86], [4.49, 4.1, 11.95], [3.17, 1.98, 12.02], [4.45, 1.76, 14.16], [5.69, 3.62, 15.3], [3.19, 1.33, 16.36], [4.44, 3.23, 17.46], [4.44, 0.94, 18.52], [5.7, 2.85, 19.62], [3.17, 0.57, 20.68], [4.43, 2.47, 21.8], [5.69, 6.66, 2.2], [4.43, 4.76, 3.33], [6.96, 7.04, 4.38], [5.7, 5.14, 5.48], [5.7, 7.42, 6.53], [4.44, 5.53, 7.64], [6.97, 7.78, 8.68], [5.68, 5.87, 9.85], [5.73, 8.2, 10.8], [4.45, 6.46, 12.01], [5.74, 8.2, 13.21], [5.68, 5.87, 14.16], [6.97, 7.79, 15.33], [4.45, 5.52, 16.36], [5.7, 7.42, 17.48], [5.7, 5.14, 18.53], [6.96, 7.04, 19.63], [4.43, 4.76, 20.68], [5.69, 6.66, 21.8], [5.69, -1.72, 2.21], [4.43, -3.62, 3.34], [6.96, -1.34, 4.38], [5.7, -3.24, 5.49], [5.7, -0.96, 6.54], [4.44, -2.86, 7.64], [6.97, -0.59, 8.68], [5.71, -2.49, 9.81], [5.7, -0.22, 10.8], [4.45, -2.14, 12.01], [5.71, -0.22, 13.21], [5.73, -2.5, 14.2], [6.98, -0.6, 15.33], [4.44, -2.87, 16.36], [5.71, -0.97, 17.46], [5.7, -3.25, 18.52], [6.96, -1.35, 19.63], [4.43, -3.63, 20.67], [5.69, -1.72, 21.8], [6.96, 2.47, 2.21], [5.69, 0.57, 3.33], [8.22, 2.85, 4.38], [6.96, 0.95, 5.48], [6.96, 3.23, 6.54], [5.7, 1.34, 7.66], [8.22, 3.61, 8.69], [6.97, 1.71, 9.79], [6.91, 3.96, 10.82], [5.76, 1.98, 12.01], [6.92, 3.96, 13.19], [6.97, 1.71, 14.22], [8.23, 3.6, 15.32], [5.7, 1.33, 16.36], [6.97, 3.22, 17.46], [6.96, 0.94, 18.52], [8.23, 2.85, 19.62], [5.69, 0.56, 20.67], [6.96, 2.47, 21.8], [8.22, 6.66, 2.2], [6.96, 4.76, 3.33], [9.49, 7.04, 4.38], [8.22, 5.14, 5.49], [8.23, 7.42, 6.54], [6.96, 5.52, 7.65], [9.5, 7.81, 8.69], [8.22, 5.88, 9.81], [8.24, 8.16, 10.81], [6.96, 6.24, 12.01], [8.25, 8.16, 13.21], [8.23, 5.88, 14.2], [9.5, 7.8, 15.32], [6.96, 5.51, 16.36], [8.23, 7.42, 17.46], [8.23, 5.14, 18.52], [9.49, 7.04, 19.62], [6.96, 4.76, 20.68], [8.22, 6.66, 21.8], [8.22, -1.72, 2.21], [6.96, -3.62, 3.33], [9.49, -1.34, 4.38], [8.23, -3.24, 5.48], [8.23, -0.96, 6.53], [6.98, -2.86, 7.64], [9.5, -0.59, 8.69], [8.27, -2.5, 9.84], [8.22, -0.18, 10.8], [6.99, -2.13, 12.01], [8.22, -0.18, 13.21], [8.27, -2.51, 14.17], [9.51, -0.6, 15.32], [6.98, -2.87, 16.36], [8.24, -0.97, 17.47], [8.23, -3.25, 18.53], [9.49, -1.35, 19.63], [6.96, -3.63, 20.68], [8.22, -1.72, 21.8], [9.48, 2.47, 2.21], [8.22, 0.57, 3.33], [10.75, 2.85, 4.38], [9.49, 0.95, 5.48], [9.49, 3.23, 6.54], [8.23, 1.32, 7.64], [10.77, 3.61, 8.69], [9.5, 1.71, 9.8], [9.48, 3.98, 10.81], [8.25, 2.08, 12.01], [9.51, 3.98, 13.2], [9.51, 1.71, 14.21], [10.78, 3.6, 15.32], [8.24, 1.32, 16.37], [9.5, 3.23, 17.46], [9.49, 0.94, 18.53], [10.76, 2.85, 19.62], [8.22, 0.57, 20.68], [9.48, 2.47, 21.8], [2.01, 3.96, 10.83]]}, "run_times": ["search for forms and paths on the learned potential PET-MAD, 21 runs (107 to 177 atoms): 2 to 2,328 s each on 8 vCPUs (AMD EPYC, Intel Xeon).", "search for forms and paths on the learned potential PET-MAD, 2 runs (175 to 177 atoms): 1,188 to 3,243 s each on 16 vCPUs (AMD EPYC, Intel Xeon).", "force constants on the learned potential PET-MAD, from which DFT's optimiser starts, 29 runs (175 to 177 atoms): 51 to 233 s each on 8 vCPUs (AMD EPYC, Intel Xeon).", "r²SCAN relaxations of forms, paths and saddles in the DFT code, 33 runs (175 to 177 atoms): 9 to 97 s each on one H100.", "r²SCAN single point, with a search for lower electronic states, in the DFT code, 27 runs (175 to 177 atoms): 55 to 72 s each on one H100.", "PBEsol stresses of the perfect crystal, for its lattice, in the DFT code (1 atoms): 4 s on 16 vCPUs (AMD EPYC).", "PBEsol single point, with a search for lower electronic states, in the DFT code, 14 runs (175 to 177 atoms): 25 to 42 s each on one H100.", "RPBE stresses of the perfect crystal, for its lattice, in the DFT code (1 atoms): 5 s on 16 vCPUs (AMD EPYC).", "RPBE single point, with a search for lower electronic states, in the DFT code, 14 runs (175 to 177 atoms): 26 to 35 s each on one H100.", "r²SCAN single point, with a search for lower electronic states, in the DFT code, 7 runs (108 to 177 atoms): 371 to 1,525 s each on 16 vCPUs (AMD EPYC, AMD EPYC 9755, Intel Xeon, Intel Xeon 6975P-C).", "PBEsol single point, with a search for lower electronic states, in the DFT code (176 atoms): 521 s on 16 vCPUs (AMD EPYC).", "RPBE single point, with a search for lower electronic states, in the DFT code (176 atoms): 469 s on 16 vCPUs (AMD EPYC).", "r²SCAN relaxations of forms, paths and saddles in the DFT code, 11 runs (107 to 108 atoms): 127 to 453 s each on 8 vCPUs (AMD EPYC, Intel Xeon).", "r²SCAN single point, with a search for lower electronic states, in the DFT code, 6 runs (107 to 108 atoms): 29 to 34 s each on one H200.", "PBEsol single point, with a search for lower electronic states, in the DFT code, 5 runs (107 to 108 atoms): 311 to 593 s each on 8 vCPUs (AMD EPYC, Intel Xeon).", "RPBE single point, with a search for lower electronic states, in the DFT code, 5 runs (107 to 108 atoms): 339 to 633 s each on 8 vCPUs (AMD EPYC, Intel Xeon)."]}